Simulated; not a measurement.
{"material": "P6₃mc CdSe(10-10) on Pm-3m BaZrO₃(100)", "family": "junctions of semiconductors and insulators", "design": {"substrate": "BaZrO3", "film": "CdSe", "fit": 1}, "method": "One abrupt interface between two stoichiometric slabs in vacuum, at 0 K, with the film strained to the substrate. Indices are on the axes of each space group's standard setting. Each crystal was relaxed beforehand in r²SCAN+rVV10 in VASP. The learned potential PET-MAD ranked its faces and endings, and with D3 chose the arrangement, and but for magnetic metals and some other magnets set the film's thinning and inner displacements and each slab's far face, which DFT holds as they are. r²SCAN+rVV10 in our DFT code (PAW, 480 eV, dipole correction) relaxed up to 6 Å on each side of the interface, and the same atoms of each slab alone, for up to three pairs of endings. The values are those of the pair with the highest work of separation less the cost of its two cuts, which is the potential's less what the bare slabs gain in DFT. Band edges are those of the unstrained bulk crystals in HSE06, plus any spin–orbit shift from r²SCAN in VASP, lined up by the atoms' potentials in each slab's middle, and followed to the interface along any field there.", "check_against_measurements": {"summary": "The valence offsets were compared with published measurements on 103 pairs, whatever face was measured, and the conduction offsets on 40, many of them derived from measured gaps. They were 0.91 and 0.93 eV off (root mean square). Half of the valence offsets were within 0.38 eV, but 19 missed by over 1 eV, and the worst by 3.9 eV. Sorted afterwards, those with a face that is said to be made neutral by a partly filled plane, or with a warning of a field, did no better than predicting no change, and those with a gap of over 6 eV were about 1.2 eV off. The work and the dipole are unchecked. About a fifth of the library was added after this comparison: most of its magnets, ordered alloys and semimetals, every crystal of over 24 atoms, and those with Pr, Nd or a noble gas.", "properties": {"valence offset": {"bar": "missed, with a mean error in a change of 0.92 eV, against a bar of 0.35 and 1.76 for predicting no change", "least_change_taken_as_resolved": "0.95 eV"}, "conduction offset": {"bar": "missed, with a mean error in a change of 0.70 eV, against a bar of 0.35 and 1.42 for predicting no change", "least_change_taken_as_resolved": "0.95 eV"}}}, "warnings": ["Nothing tests how far the two crystals would react in time, or whether this interface could be grown. Other faces, endings or oxygen contents can give very different values."], "substrate": {"formula": "BaZrO3", "space_group": "Pm-3m", "lattice_lengths_A": [4.195, 4.195, 4.195], "face": "(100)", "cells_in_the_ending": 1, "outer_planes_before_relaxing": "BaO, ZrO₂ at 2.1 Å", "on_the_relaxed_bare_face": "each element's outermost atom lies at a depth of 0.0 Å for O, 0.1 Å for Ba and 2.0 Å for Zr", "hse06_gap_eV": 4.68, "r2scan_rvv10_gap_without_spin_orbit_coupling_eV": 3.74, "spin_orbit_coupling_included": true, "bare_ionisation_energy_eV": 4.86, "bare_electron_affinity_eV": 0.19}, "film": {"formula": "CdSe", "space_group": "P6_3mc", "lattice_lengths_A": [4.328, 4.328, 7.049], "face": "(10-10)", "cells_in_the_ending": 1, "outer_planes_before_relaxing": "CdSe, CdSe at 1.2 Å", "on_the_relaxed_bare_face": "each element's outermost atom lies at a depth of 0.0 Å for Se and 0.9 Å for Cd", "note": "The lattice lengths are the unstrained crystal's, and the bare levels the strained film's.", "hse06_gap_eV": 1.46, "r2scan_rvv10_gap_without_spin_orbit_coupling_eV": 1.08, "spin_orbit_coupling_included": true, "bare_ionisation_energy_eV": 6.21, "bare_electron_affinity_eV": 4.75}, "fit": "3 cells of CdSe(10-10) on 5 of BaZrO₃(100), with [1-210] along [010], in 88.0 Å² and 197 atoms; the film is strained by −0.8% and −3.1% in the plane and +2.2% along its normal", "values": {"valence_offset_eV": 1.18, "conduction_offset_eV": -2.05, "work_of_separation_J_per_m2": 0.64, "shortest_distance_across_A": 2.2, "interface_dipole_eV": 2.52, "alignment": "straddling (type I), with the lower conduction edge in CdSe and the higher valence edge in CdSe"}, "standard_errors": {"work_of_separation_J_per_m2": 0.01, "valence_offset_eV": 0.24, "conduction_offset_eV": 0.24, "interface_dipole_eV": 0.55, "shortest_distance_across_A": 0.02}, "definitions": {"valence_offset_eV": "The film's valence edge less the substrate's.", "conduction_offset_eV": "The film's conduction edge less the substrate's.", "work_of_separation_J_per_m2": "The energy to part the interface into two relaxed slabs, with the film still strained.", "shortest_distance_across_A": "The shortest distance between an atom of the substrate and one of the film.", "interface_dipole_eV": "How far joining raises the film's levels against the substrate's, from where a common vacuum level puts them.", "standard_errors": "Rough allowances for tied endings, a field in a slab, charge in r²SCAN's bands or a semimetal's gap on the k-mesh. They aren't statistical, and leave out the method's own error."}, "search": ["the learned potential PET-MAD, with D3's dispersion, relaxed 32 placings of 2 pairs of endings, and has a work of separation of 0.71 J/m² for this one", "BaZrO₃ ends, before relaxing and in one cell of its face, in BaO, ZrO₂ at 2.1 Å", "CdSe ends, before relaxing and in one cell of its face, in CdSe, CdSe at 1.2 Å"], "other_endings": ["in the same DFT with BaZrO₃ ending in ZrO₂, BaO at 2.1 Å, which ranks 0.02 J/m² behind: valence offset +1.65 eV, conduction offset −1.57 eV, dipole +1.42 eV and work of separation 0.62 J/m², with a bare ionisation energy of 6.44 eV for BaZrO₃ and Cd–O nearest across (its joined cell's furthest atom, of Cd, moved 1.14 Å)", "another pair of endings ties with the first, in this ranking or in the potential's alone, so its values could have come first"], "bonding": "shortest distance across 2.20 Å (Cd–O, the film's atom first); contacts within 1.17 times their covalent radii and 0.7 Å of both atoms' shortest: Cd–O 3.4 per nm² at 2.20–2.26 Å, Se–Ba 9.1 per nm² at 3.37–3.69 Å, Cd–Ba 2.3 per nm² at 4.06–4.12 Å", "structure": {"cell_A": [[4.195, 0.0, 0.0], [0.0, 20.974, 0.0], [0.0, 0.0, 56.0]], "symbols": "Zr O O Ba O Zr O O Ba O Zr O O Ba O Zr O O Ba O Zr O O Ba O Zr O O Ba O Zr O O Ba O Zr O O Ba O Zr O O Ba O Zr O O Ba O Zr O O Ba O Zr O O Ba O Zr O O Ba O Zr O O Ba O Zr O O Ba O Zr O O Ba O Zr O O Ba O Zr O O Ba O Zr O O Ba O Zr O O Ba O Zr O O Ba O Zr O O Ba O Zr O O Ba O Zr O O Ba O Zr O O Ba O Cd Se Cd Se Cd Se Cd Se Cd Se Cd Se Cd Se Cd Se Cd Se Cd Se Cd Se Cd Se Cd Se Cd Se Cd Se Cd Se Cd Se Cd Se Cd Se Cd Se Cd Se Cd Se Cd Se Cd Se Cd Se Cd Se Cd Se Cd Se Cd Se Cd Se Cd Se Cd Se Cd Se Cd Se Cd Se Cd Se", "substrate_atoms": 125, "positions_from_the_learned_potential_A": [[2.1, 2.09, 7.13], [0.0, 2.09, 7.1], [2.1, 20.97, 7.1], [4.19, 20.97, 9.03], [2.1, 2.1, 9.11], [2.1, 2.1, 11.23], [0.0, 2.09, 11.22], [2.1, 20.97, 11.22], [0.0, 0.0, 13.3], [2.1, 2.1, 13.3], [2.1, 2.1, 15.4], [0.0, 2.1, 15.4], [2.1, 0.0, 15.4], [0.0, 0.0, 17.5], [2.1, 2.1, 17.5], [2.1, 2.1, 19.6], [0.0, 2.1, 19.6], [2.1, 0.0, 19.6], [0.0, 0.02, 21.69], [2.09, 2.04, 21.63], [2.1, 2.14, 23.74], [4.19, 2.07, 23.69], [2.1, 0.0, 23.82], [0.03, 0.24, 25.83], [2.07, 2.4, 25.69], [2.1, 6.29, 7.13], [0.0, 6.29, 7.1], [2.1, 4.19, 7.1], [4.19, 4.19, 9.03], [2.1, 6.29, 9.11], [2.1, 6.29, 11.23], [0.0, 6.29, 11.22], [2.1, 4.19, 11.22], [0.0, 4.19, 13.3], [2.1, 6.29, 13.3], [2.1, 6.29, 15.4], [0.0, 6.29, 15.4], [2.1, 4.19, 15.4], [0.0, 4.19, 17.5], [2.1, 6.29, 17.5], [2.1, 6.29, 19.6], [0.0, 6.29, 19.6], [2.1, 4.19, 19.6], [0.0, 4.22, 21.66], [2.1, 6.37, 21.7], [2.1, 6.26, 23.85], [0.0, 6.3, 23.87], [2.1, 4.23, 23.55], [4.19, 4.11, 25.83], [2.09, 6.07, 25.96], [2.1, 10.48, 7.13], [0.0, 10.48, 7.1], [2.1, 8.39, 7.1], [4.19, 8.39, 9.03], [2.1, 10.49, 9.11], [2.1, 10.49, 11.23], [0.0, 10.48, 11.22], [2.1, 8.39, 11.22], [0.0, 8.39, 13.3], [2.1, 10.49, 13.3], [2.1, 10.49, 15.4], [0.0, 10.49, 15.4], [2.1, 8.39, 15.4], [0.0, 8.39, 17.5], [2.1, 10.49, 17.5], [2.1, 10.49, 19.6], [0.0, 10.49, 19.6], [2.1, 8.39, 19.6], [4.19, 8.37, 21.66], [2.1, 10.41, 21.64], [2.1, 10.46, 23.75], [0.0, 10.44, 23.7], [2.1, 8.36, 23.91], [0.01, 8.49, 25.78], [2.1, 10.68, 25.73], [2.1, 14.68, 7.13], [0.0, 14.68, 7.1], [2.1, 12.58, 7.1], [4.19, 12.58, 9.03], [2.1, 14.68, 9.11], [2.1, 14.68, 11.23], [0.0, 14.68, 11.22], [2.1, 12.58, 11.22], [0.0, 12.58, 13.3], [2.1, 14.68, 13.3], [2.1, 14.68, 15.4], [0.0, 14.68, 15.4], [2.1, 12.58, 15.4], [0.0, 12.58, 17.5], [2.1, 14.68, 17.5], [2.1, 14.68, 19.6], [0.0, 14.68, 19.6], [2.1, 12.58, 19.6], [0.0, 12.57, 21.66], [2.1, 14.79, 21.72], [2.1, 14.62, 23.87], [0.01, 14.7, 23.87], [2.1, 12.58, 23.54], [0.0, 12.4, 25.69], [2.1, 14.2, 25.93], [2.1, 18.87, 7.13], [0.0, 18.87, 7.1], [2.1, 16.78, 7.1], [4.19, 16.78, 9.03], [2.1, 18.87, 9.11], [2.1, 18.88, 11.23], [0.0, 18.87, 11.22], [2.1, 16.78, 11.22], [0.0, 16.78, 13.3], [2.1, 18.88, 13.3], [2.1, 18.88, 15.4], [0.0, 18.88, 15.4], [2.1, 16.78, 15.4], [0.0, 16.78, 17.5], [2.1, 18.88, 17.5], [2.1, 18.88, 19.6], [0.0, 18.88, 19.6], [2.1, 16.78, 19.6], [4.19, 16.77, 21.72], [2.1, 18.82, 21.76], [2.1, 18.91, 23.9], [0.01, 18.84, 23.9], [2.11, 16.76, 24.08], [0.01, 16.8, 25.86], [2.1, 19.07, 26.02], [2.13, 10.15, 48.0], [2.13, 12.49, 48.9], [0.03, 13.11, 47.47], [0.03, 15.81, 47.27], [0.03, 9.68, 44.77], [0.03, 12.31, 44.91], [2.13, 13.11, 43.53], [2.13, 15.75, 43.5], [2.12, 9.62, 41.01], [2.13, 12.25, 41.03], [0.03, 13.11, 39.7], [0.03, 15.75, 39.67], [0.03, 9.62, 37.17], [0.03, 12.25, 37.2], [2.13, 13.11, 35.87], [2.13, 15.75, 35.84], [2.12, 9.62, 33.34], [2.13, 12.25, 33.37], [0.03, 12.9, 31.89], [0.03, 15.53, 32.26], [0.02, 9.72, 29.62], [0.01, 12.45, 29.22], [2.1, 13.79, 28.17], [2.13, 16.32, 28.47], [2.13, 3.16, 48.0], [2.13, 5.5, 48.9], [0.03, 6.12, 47.47], [0.03, 8.81, 47.27], [0.03, 2.69, 44.77], [0.03, 5.32, 44.91], [2.13, 6.12, 43.53], [2.13, 8.76, 43.5], [2.12, 2.63, 41.01], [2.13, 5.26, 41.03], [0.03, 6.12, 39.7], [0.03, 8.76, 39.67], [0.03, 2.63, 37.17], [0.03, 5.26, 37.2], [2.13, 6.12, 35.87], [2.13, 8.76, 35.84], [2.12, 2.63, 33.34], [2.13, 5.26, 33.37], [0.03, 6.01, 31.91], [0.03, 8.71, 32.03], [0.06, 2.27, 29.47], [0.01, 5.01, 29.35], [2.1, 6.18, 28.2], [2.11, 8.77, 28.38], [2.13, 17.14, 48.0], [2.13, 19.48, 48.9], [0.03, 20.1, 47.47], [0.03, 1.82, 47.27], [0.03, 16.67, 44.77], [0.03, 19.3, 44.91], [2.13, 20.1, 43.53], [2.13, 1.77, 43.5], [2.12, 16.61, 41.01], [2.13, 19.24, 41.03], [0.03, 20.1, 39.7], [0.03, 1.77, 39.67], [0.03, 16.61, 37.17], [0.03, 19.24, 37.2], [2.13, 20.1, 35.87], [2.13, 1.77, 35.84], [2.12, 16.61, 33.34], [2.13, 19.24, 33.37], [0.03, 20.23, 32.14], [0.03, 1.84, 32.06], [0.03, 16.7, 30.02], [0.03, 19.26, 29.69], [2.12, 19.41, 28.17], [2.16, 1.18, 28.42]], "relaxed_positions_A": [[2.1, 2.09, 7.13], [0.0, 2.09, 7.1], [2.1, 20.97, 7.1], [4.19, 20.97, 9.03], [2.1, 2.1, 9.11], [2.1, 2.1, 11.23], [0.0, 2.09, 11.22], [2.1, 20.97, 11.22], [0.0, 0.0, 13.3], [2.1, 2.1, 13.3], [2.1, 2.1, 15.4], [0.0, 2.1, 15.4], [2.1, 0.0, 15.4], [0.0, 0.0, 17.5], [2.1, 2.1, 17.5], [2.1, 2.1, 19.6], [0.0, 2.1, 19.6], [2.1, 0.0, 19.6], [0.0, 0.01, 21.68], [2.09, 2.06, 21.63], [2.1, 2.13, 23.74], [4.19, 2.07, 23.7], [2.1, 0.0, 23.82], [0.02, 0.22, 25.81], [2.08, 2.37, 25.69], [2.1, 6.29, 7.13], [0.0, 6.29, 7.1], [2.1, 4.19, 7.1], [4.19, 4.19, 9.03], [2.1, 6.29, 9.11], [2.1, 6.29, 11.23], [0.0, 6.29, 11.22], [2.1, 4.19, 11.22], [0.0, 4.19, 13.3], [2.1, 6.29, 13.3], [2.1, 6.29, 15.4], [0.0, 6.29, 15.4], [2.1, 4.19, 15.4], [0.0, 4.19, 17.5], [2.1, 6.29, 17.5], [2.1, 6.29, 19.6], [0.0, 6.29, 19.6], [2.1, 4.19, 19.6], [0.0, 4.21, 21.66], [2.1, 6.36, 21.71], [2.1, 6.26, 23.84], [0.0, 6.3, 23.88], [2.1, 4.22, 23.58], [4.19, 4.11, 25.81], [2.1, 6.08, 25.97], [2.1, 10.48, 7.13], [0.0, 10.48, 7.1], [2.1, 8.39, 7.1], [4.19, 8.39, 9.03], [2.1, 10.49, 9.11], [2.1, 10.49, 11.23], [0.0, 10.48, 11.22], [2.1, 8.39, 11.22], [0.0, 8.39, 13.3], [2.1, 10.49, 13.3], [2.1, 10.49, 15.4], [0.0, 10.49, 15.4], [2.1, 8.39, 15.4], [0.0, 8.39, 17.5], [2.1, 10.49, 17.5], [2.1, 10.49, 19.6], [0.0, 10.49, 19.6], [2.1, 8.39, 19.6], [4.2, 8.37, 21.65], [2.1, 10.42, 21.64], [2.1, 10.46, 23.75], [0.0, 10.44, 23.7], [2.1, 8.36, 23.89], [0.01, 8.47, 25.77], [2.1, 10.67, 25.73], [2.1, 14.68, 7.13], [0.0, 14.68, 7.1], [2.1, 12.58, 7.1], [4.19, 12.58, 9.03], [2.1, 14.68, 9.11], [2.1, 14.68, 11.23], [0.0, 14.68, 11.22], [2.1, 12.58, 11.22], [0.0, 12.58, 13.3], [2.1, 14.68, 13.3], [2.1, 14.68, 15.4], [0.0, 14.68, 15.4], [2.1, 12.58, 15.4], [0.0, 12.58, 17.5], [2.1, 14.68, 17.5], [2.1, 14.68, 19.6], [0.0, 14.68, 19.6], [2.1, 12.58, 19.6], [0.0, 12.57, 21.66], [2.1, 14.78, 21.73], [2.1, 14.62, 23.87], [0.0, 14.71, 23.88], [2.1, 12.57, 23.55], [0.0, 12.39, 25.69], [2.1, 14.19, 25.94], [2.1, 18.87, 7.13], [0.0, 18.87, 7.1], [2.1, 16.78, 7.1], [4.19, 16.78, 9.03], [2.1, 18.87, 9.11], [2.1, 18.88, 11.23], [0.0, 18.87, 11.22], [2.1, 16.78, 11.22], [0.0, 16.78, 13.3], [2.1, 18.88, 13.3], [2.1, 18.88, 15.4], [0.0, 18.88, 15.4], [2.1, 16.78, 15.4], [0.0, 16.78, 17.5], [2.1, 18.88, 17.5], [2.1, 18.88, 19.6], [0.0, 18.88, 19.6], [2.1, 16.78, 19.6], [4.2, 16.76, 21.72], [2.1, 18.83, 21.76], [2.1, 18.91, 23.89], [0.0, 18.85, 23.91], [2.1, 16.76, 24.07], [0.01, 16.8, 25.85], [2.1, 19.08, 26.03], [2.12, 10.18, 48.02], [2.12, 12.52, 48.92], [0.02, 13.14, 47.49], [0.02, 15.83, 47.3], [0.02, 9.71, 44.79], [0.02, 12.34, 44.93], [2.12, 13.14, 43.55], [2.12, 15.78, 43.52], [2.12, 9.65, 41.03], [2.12, 12.28, 41.05], [0.02, 13.14, 39.72], [0.02, 15.78, 39.69], [0.02, 9.65, 37.2], [0.02, 12.28, 37.22], [2.12, 13.14, 35.89], [2.12, 15.78, 35.86], [2.12, 9.65, 33.37], [2.12, 12.28, 33.39], [0.02, 12.93, 31.91], [0.02, 15.55, 32.29], [0.01, 9.72, 29.64], [0.01, 12.44, 29.26], [2.1, 13.76, 28.15], [2.12, 16.3, 28.48], [2.12, 3.19, 48.02], [2.12, 5.53, 48.92], [0.02, 6.15, 47.49], [0.02, 8.84, 47.3], [0.02, 2.71, 44.79], [0.02, 5.35, 44.93], [2.12, 6.15, 43.55], [2.12, 8.78, 43.52], [2.12, 2.66, 41.03], [2.12, 5.29, 41.05], [0.02, 6.15, 39.72], [0.02, 8.78, 39.69], [0.02, 2.66, 37.2], [0.02, 5.29, 37.22], [2.12, 6.15, 35.89], [2.12, 8.78, 35.86], [2.12, 2.66, 33.37], [2.12, 5.29, 33.39], [0.02, 6.04, 31.93], [0.02, 8.73, 32.06], [0.04, 2.3, 29.5], [0.01, 5.04, 29.38], [2.1, 6.18, 28.2], [2.11, 8.78, 28.4], [2.12, 17.17, 48.02], [2.12, 19.51, 48.92], [0.02, 20.13, 47.49], [0.02, 1.85, 47.3], [0.02, 16.7, 44.79], [0.02, 19.33, 44.93], [2.12, 20.13, 43.55], [2.12, 1.79, 43.52], [2.12, 16.64, 41.03], [2.12, 19.27, 41.05], [0.02, 20.13, 39.72], [0.02, 1.79, 39.69], [0.02, 16.64, 37.2], [0.02, 19.27, 37.22], [2.12, 20.13, 35.89], [2.12, 1.79, 35.86], [2.12, 16.64, 33.37], [2.12, 19.27, 33.39], [0.02, 20.24, 32.14], [0.02, 1.85, 32.1], [0.02, 16.66, 30.01], [0.02, 19.24, 29.72], [2.11, 19.45, 28.19], [2.14, 1.21, 28.47]], "largest_force_eV_per_A": 0.047}, "run_times": ["structure search with the learned potential PET-MAD and D3 (197 atoms): 399 s on 16 vCPUs (AMD EPYC).", "r²SCAN+rVV10 potentials and edges of a bulk crystal in our DFT code, 2 runs (4 to 5 atoms): 5 to 6 s each on 16 vCPUs (AMD EPYC).", "HSE06 band edges of a bulk crystal in our DFT code, 2 runs (4 to 5 atoms): 5 to 26 s each on 16 vCPUs (AMD EPYC, Intel Xeon).", "r²SCAN+rVV10 relaxation of a slab in our DFT code, 5 runs (72 to 197 atoms): 85 to 2,704 s each on 16 vCPUs (AMD EPYC, Intel Xeon).", "r²SCAN+rVV10 single point of a slab in our DFT code, 2 runs (197 atoms): 583 to 707 s each on 60 vCPUs (Intel Xeon).", "r²SCAN+rVV10 single point of a slab in our DFT code, 3 runs (72 to 125 atoms): 80 to 108 s each on 16 vCPUs (AMD EPYC)."]}